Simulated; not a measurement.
{"material": "Pnma PbBr₂(001) on P6₃/mmc WS₂(0001)", "family": "junctions of semiconductors and insulators", "design": {"substrate": "WS2", "film": "PbBr2", "fit": 1}, "method": "One abrupt interface between two stoichiometric slabs in vacuum, at 0 K, with the film strained to the substrate. Indices are on the axes of each space group's standard setting. Each crystal was relaxed beforehand in r²SCAN+rVV10 in VASP. The learned potential PET-MAD ranked its faces and endings, and with D3 chose the arrangement, and but for magnetic metals and some other magnets set the film's thinning and inner displacements and each slab's far face, which DFT holds as they are. r²SCAN+rVV10 in our DFT code (PAW, 480 eV, dipole correction) relaxed up to 6 Å on each side of the interface, and the same atoms of each slab alone, for up to three pairs of endings. The values are those of the pair with the highest work of separation less the cost of its two cuts, which is the potential's less what the bare slabs gain in DFT. Band edges are those of the unstrained bulk crystals in HSE06, plus any spin–orbit shift, lined up by the atoms' potentials in each slab's middle, and followed to the interface along any field there. The spin–orbit shifts of PbBr₂ are HSE06's own, on that build. They're how far the whole zone's edges move, against the mean potential, when the coupling is turned on. The spin–orbit shifts of WS₂ are from r²SCAN in VASP.", "check_against_measurements": {"summary": "The valence offsets were compared with published measurements on 103 pairs, whatever face was measured, and the conduction offsets on 40, many of them derived from measured gaps. They were 0.91 and 0.93 eV off (root mean square). Half of the valence offsets were within 0.38 eV, but 19 missed by over 1 eV, and the worst by 3.9 eV. Sorted afterwards, those with a face that is said to be made neutral by a partly filled plane, or with a warning of a field, did no better than predicting no change, and those with a gap of over 6 eV were about 1.2 eV off. The work and the dipole are unchecked. About a fifth of the library was added after this comparison: most of its magnets, ordered alloys and semimetals, every crystal of over 24 atoms, and those with Pr, Nd or a noble gas.", "properties": {"valence offset": {"bar": "missed, with a mean error in a change of 0.92 eV, against a bar of 0.35 and 1.76 for predicting no change", "least_change_taken_as_resolved": "0.95 eV"}, "conduction offset": {"bar": "missed, with a mean error in a change of 0.70 eV, against a bar of 0.35 and 1.42 for predicting no change", "least_change_taken_as_resolved": "0.95 eV"}}}, "warnings": ["Nothing tests how far the two crystals would react in time, or whether this interface could be grown. Other faces, endings or oxygen contents can give very different values."], "caution": "Some of these results are doubtful; see the notes after them.", "substrate": {"formula": "WS2", "space_group": "P6_3/mmc", "lattice_lengths_A": [3.167, 3.167, 12.419], "face": "(0001)", "cells_in_the_ending": 1, "outer_planes_before_relaxing": "S, W at 1.6 Å", "on_the_relaxed_bare_face": "each element's outermost atom lies at a depth of 0.0 Å for S and 1.6 Å for W", "hse06_gap_eV": 1.5, "r2scan_rvv10_gap_without_spin_orbit_coupling_eV": 1.11, "spin_orbit_coupling_included": true, "bare_ionisation_energy_eV": 5.46, "bare_electron_affinity_eV": 3.96}, "film": {"formula": "PbBr2", "space_group": "Pnma", "lattice_lengths_A": [8.011, 4.732, 9.574], "face": "(001)", "cells_in_the_ending": 1, "outer_planes_before_relaxing": "Br, PbBr at 0.7 Å, PbBr at 2.4 Å", "on_the_relaxed_bare_face": "each element's outermost atom lies at a depth of 0.0 Å for Br and 0.9 Å for Pb", "note": "The lattice lengths are the unstrained crystal's, and the bare levels the strained film's.", "hse06_gap_eV": 3.39, "r2scan_rvv10_gap_without_spin_orbit_coupling_eV": 3.55, "spin_orbit_coupling_included": true, "bare_ionisation_energy_eV": 6.89, "bare_electron_affinity_eV": 3.5}, "fit": "2 cells of PbBr₂(001) on 9 of WS₂(0001), with [1-10] along [11-20], in 78.2 Å² and 156 atoms; the film is strained by +2.7% and +0.4% in the plane and −1.0% along its normal", "values": {"valence_offset_eV": -1.46, "conduction_offset_eV": 0.44, "work_of_separation_J_per_m2": 0.25, "shortest_distance_across_A": 3.32, "interface_dipole_eV": -0.02, "alignment": "straddling (type I), with the lower conduction edge in WS₂ and the higher valence edge in WS₂"}, "standard_errors": {}, "definitions": {"valence_offset_eV": "The film's valence edge less the substrate's.", "conduction_offset_eV": "The film's conduction edge less the substrate's.", "work_of_separation_J_per_m2": "The energy to part the interface into two relaxed slabs, with the film still strained.", "shortest_distance_across_A": "The shortest distance between an atom of the substrate and one of the film.", "interface_dipole_eV": "How far joining raises the film's levels against the substrate's, from where a common vacuum level puts them."}, "search": ["the learned potential PET-MAD, with D3's dispersion, relaxed 32 placings, and has a work of separation of 0.27 J/m² for this one", "WS₂ ends, before relaxing and in one cell of its face, in S, W at 1.6 Å", "PbBr₂ ends, before relaxing and in one cell of its face, in Br, PbBr at 0.7 Å, PbBr at 2.4 Å"], "other_endings": [], "bonding": "shortest distance across 3.32 Å (Br–S, the film's atom first); contacts within 1.17 times their covalent radii and 0.7 Å of both atoms' shortest: none", "structure": {"cell_A": [[9.502, 0.0, 0.0], [-4.751, 8.229, 0.0], [0.0, 0.0, 56.0]], "symbols": "S W S S W S S W S S W S S W S S W S S W S S W S S W S S W S S W S S W S S W S S W S S W S S W S S W S S W S S W S S W S S W S S W S S W S S W S S W S S W S S W S S W S S W S S W S S W S S W S S W S S W S S W S S W S Br Pb Br Br Pb Br Br Pb Br Br Pb Br Br Pb Br Br Pb Br Br Pb Br Br Pb Br Br Pb Br Br Pb Br Br Pb Br Br Pb Br Br Pb Br Br Pb Br Br Pb Br Br Pb Br", "substrate_atoms": 108, "positions_from_the_learned_potential_A": [[1.58, 0.91, 7.06], [-0.0, 1.83, 8.62], [1.58, 0.91, 10.18], [-0.0, 1.83, 13.24], [1.58, 0.91, 14.8], [-0.0, 1.83, 16.36], [1.58, 0.91, 19.45], [-0.0, 1.83, 21.01], [1.58, 0.91, 22.57], [0.01, 1.84, 25.61], [1.59, 0.91, 27.17], [0.02, 1.83, 28.74], [0.0, 3.66, 7.06], [-1.58, 4.57, 8.62], [0.0, 3.66, 10.18], [-1.58, 4.57, 13.24], [-0.0, 3.66, 14.8], [-1.58, 4.57, 16.36], [-0.0, 3.66, 19.45], [-1.58, 4.57, 21.01], [-0.0, 3.66, 22.57], [-1.57, 4.57, 25.63], [0.01, 3.66, 27.19], [-1.57, 4.57, 28.76], [-1.58, 6.4, 7.06], [-3.17, 7.31, 8.62], [-1.58, 6.4, 10.18], [-3.17, 7.31, 13.24], [-1.58, 6.4, 14.8], [-3.17, 7.31, 16.36], [-1.58, 6.4, 19.45], [-3.17, 7.31, 21.01], [-1.58, 6.4, 22.57], [-3.15, 7.31, 25.61], [-1.57, 6.4, 27.19], [-3.16, 7.32, 28.74], [4.75, 0.91, 7.06], [3.17, 1.83, 8.62], [4.75, 0.91, 10.18], [3.17, 1.83, 13.24], [4.75, 0.91, 14.8], [3.17, 1.83, 16.36], [4.75, 0.91, 19.45], [3.17, 1.83, 21.01], [4.75, 0.91, 22.57], [3.19, 1.83, 25.62], [4.77, 0.92, 27.19], [3.17, 1.82, 28.73], [3.17, 3.66, 7.06], [1.58, 4.57, 8.62], [3.17, 3.66, 10.18], [1.58, 4.57, 13.24], [3.17, 3.66, 14.8], [1.58, 4.57, 16.36], [3.17, 3.66, 19.45], [1.58, 4.57, 21.01], [3.17, 3.66, 22.57], [1.6, 4.58, 25.63], [3.18, 3.66, 27.19], [1.6, 4.57, 28.75], [1.58, 6.4, 7.06], [-0.0, 7.31, 8.62], [1.58, 6.4, 10.18], [-0.0, 7.31, 13.24], [1.58, 6.4, 14.8], [-0.0, 7.31, 16.36], [1.58, 6.4, 19.45], [-0.0, 7.31, 21.01], [1.58, 6.4, 22.57], [0.02, 7.31, 25.63], [1.6, 6.4, 27.2], [0.01, 7.32, 28.76], [7.92, 0.91, 7.06], [6.33, 1.83, 8.62], [7.92, 0.91, 10.18], [6.33, 1.83, 13.24], [7.92, 0.91, 14.8], [6.33, 1.83, 16.36], [7.92, 0.91, 19.45], [6.33, 1.83, 21.01], [7.92, 0.91, 22.57], [6.35, 1.83, 25.62], [7.93, 0.92, 27.17], [6.35, 1.83, 28.74], [6.34, 3.66, 7.06], [4.75, 4.57, 8.62], [6.33, 3.66, 10.18], [4.75, 4.57, 13.24], [6.33, 3.66, 14.8], [4.75, 4.57, 16.36], [6.33, 3.66, 19.45], [4.75, 4.57, 21.01], [6.33, 3.66, 22.57], [4.77, 4.57, 25.62], [6.35, 3.66, 27.19], [4.76, 4.58, 28.75], [4.75, 6.4, 7.06], [3.17, 7.31, 8.62], [4.75, 6.4, 10.18], [3.17, 7.31, 13.24], [4.75, 6.4, 14.8], [3.17, 7.31, 16.36], [4.75, 6.4, 19.45], [3.17, 7.31, 21.01], [4.75, 6.4, 22.57], [3.18, 7.31, 25.62], [4.77, 6.4, 27.18], [3.2, 7.33, 28.73], [0.91, 0.4, 48.94], [5.29, 5.67, 48.02], [2.28, 3.92, 48.3], [5.46, 3.02, 46.61], [2.67, 1.41, 46.74], [-2.74, 6.52, 45.78], [3.32, 4.52, 44.13], [6.28, 3.49, 43.44], [2.07, 1.06, 43.33], [5.99, 6.07, 41.87], [1.79, 3.64, 41.76], [4.74, 2.61, 41.07], [1.18, 0.55, 39.39], [5.35, 5.7, 38.7], [2.42, 4.01, 38.59], [5.64, 3.12, 37.13], [2.72, 1.44, 37.02], [-2.61, 6.59, 36.38], [3.09, 4.38, 34.71], [6.16, 3.44, 33.84], [1.81, 0.92, 33.84], [5.75, 5.95, 32.24], [1.62, 3.56, 32.39], [4.45, 2.45, 31.7], [-1.46, 4.51, 48.94], [7.67, 1.55, 48.02], [-0.1, 8.04, 48.3], [3.08, 7.13, 46.61], [0.29, 5.52, 46.74], [-0.36, 2.4, 45.78], [5.7, 0.4, 44.13], [3.9, 7.6, 43.44], [-0.31, 5.18, 43.33], [8.36, 1.95, 41.87], [-0.59, 7.75, 41.76], [2.36, 6.72, 41.07], [-1.2, 4.67, 39.39], [7.73, 1.58, 38.7], [0.05, 8.13, 38.59], [3.26, 7.23, 37.13], [0.34, 5.55, 37.02], [-0.23, 2.47, 36.38], [5.46, 0.29, 34.71], [3.8, 7.57, 33.84], [-0.58, 5.03, 33.84], [8.13, 1.82, 32.23], [-0.76, 7.67, 32.38], [2.03, 6.52, 31.74]], "relaxed_positions_A": [[1.58, 0.91, 7.06], [-0.0, 1.83, 8.62], [1.58, 0.91, 10.18], [0.0, 1.83, 13.24], [1.58, 0.91, 14.8], [0.0, 1.83, 16.36], [1.58, 0.91, 19.45], [0.0, 1.83, 21.01], [1.58, 0.91, 22.57], [0.01, 1.84, 25.63], [1.59, 0.91, 27.18], [0.02, 1.83, 28.76], [0.0, 3.66, 7.06], [-1.58, 4.57, 8.62], [0.0, 3.66, 10.18], [-1.58, 4.57, 13.24], [0.0, 3.66, 14.8], [-1.58, 4.57, 16.36], [0.0, 3.66, 19.45], [-1.58, 4.57, 21.01], [0.0, 3.66, 22.57], [-1.57, 4.57, 25.64], [0.01, 3.66, 27.2], [-1.57, 4.57, 28.78], [-1.58, 6.4, 7.06], [-3.17, 7.31, 8.62], [-1.58, 6.4, 10.18], [-3.17, 7.31, 13.24], [-1.58, 6.4, 14.8], [-3.17, 7.31, 16.36], [-1.58, 6.4, 19.45], [-3.17, 7.31, 21.01], [-1.58, 6.4, 22.57], [-3.15, 7.31, 25.63], [-1.57, 6.4, 27.21], [-3.15, 7.32, 28.76], [4.75, 0.91, 7.06], [3.17, 1.83, 8.62], [4.75, 0.91, 10.18], [3.17, 1.83, 13.24], [4.75, 0.91, 14.8], [3.17, 1.83, 16.36], [4.75, 0.91, 19.45], [3.17, 1.83, 21.01], [4.75, 0.91, 22.57], [3.19, 1.83, 25.63], [4.77, 0.92, 27.2], [3.16, 1.82, 28.75], [3.17, 3.66, 7.06], [1.58, 4.57, 8.62], [3.17, 3.66, 10.18], [1.58, 4.57, 13.24], [3.17, 3.66, 14.8], [1.58, 4.57, 16.36], [3.17, 3.66, 19.45], [1.58, 4.57, 21.01], [3.17, 3.66, 22.57], [1.6, 4.58, 25.65], [3.18, 3.66, 27.2], [1.6, 4.57, 28.77], [1.58, 6.4, 7.06], [-0.0, 7.31, 8.62], [1.58, 6.4, 10.18], [0.0, 7.31, 13.24], [1.58, 6.4, 14.8], [0.0, 7.31, 16.36], [1.58, 6.4, 19.45], [0.0, 7.31, 21.01], [1.58, 6.4, 22.57], [0.02, 7.32, 25.65], [1.6, 6.41, 27.21], [0.01, 7.32, 28.77], [7.92, 0.91, 7.06], [6.33, 1.83, 8.62], [7.92, 0.91, 10.18], [6.33, 1.83, 13.24], [7.92, 0.91, 14.8], [6.33, 1.83, 16.36], [7.92, 0.91, 19.45], [6.33, 1.83, 21.01], [7.92, 0.91, 22.57], [6.35, 1.83, 25.64], [7.94, 0.92, 27.19], [6.36, 1.83, 28.77], [6.34, 3.66, 7.06], [4.75, 4.57, 8.62], [6.33, 3.66, 10.18], [4.75, 4.57, 13.24], [6.33, 3.66, 14.8], [4.75, 4.57, 16.36], [6.33, 3.66, 19.45], [4.75, 4.57, 21.01], [6.33, 3.66, 22.57], [4.77, 4.57, 25.64], [6.35, 3.66, 27.21], [4.76, 4.58, 28.77], [4.75, 6.4, 7.06], [3.17, 7.31, 8.62], [4.75, 6.4, 10.18], [3.17, 7.31, 13.24], [4.75, 6.4, 14.8], [3.17, 7.31, 16.36], [4.75, 6.4, 19.45], [3.17, 7.31, 21.01], [4.75, 6.4, 22.57], [3.18, 7.31, 25.63], [4.77, 6.4, 27.19], [3.2, 7.33, 28.75], [0.89, 0.39, 48.94], [5.27, 5.65, 48.02], [2.25, 3.91, 48.3], [5.43, 3.01, 46.61], [2.64, 1.4, 46.74], [-2.76, 6.51, 45.78], [3.3, 4.51, 44.13], [6.25, 3.48, 43.44], [2.04, 1.05, 43.33], [5.96, 6.06, 41.87], [1.76, 3.63, 41.76], [4.71, 2.6, 41.07], [1.15, 0.54, 39.39], [5.33, 5.69, 38.7], [2.4, 4.0, 38.59], [5.61, 3.11, 37.13], [2.69, 1.42, 37.02], [-2.65, 6.57, 36.36], [3.08, 4.38, 34.74], [6.18, 3.45, 33.88], [1.81, 0.92, 33.87], [5.75, 5.95, 32.26], [1.63, 3.55, 32.44], [4.45, 2.45, 31.73], [-1.49, 4.5, 48.94], [7.64, 1.54, 48.02], [-0.13, 8.03, 48.3], [3.06, 7.12, 46.61], [0.26, 5.51, 46.74], [-0.39, 2.39, 45.78], [5.67, 0.39, 44.13], [3.87, 7.59, 43.44], [-0.33, 5.17, 43.33], [8.34, 1.94, 41.87], [-0.61, 7.74, 41.76], [2.33, 6.71, 41.07], [-1.23, 4.66, 39.39], [7.7, 1.57, 38.7], [0.02, 8.11, 38.59], [3.23, 7.22, 37.13], [0.31, 5.54, 37.02], [-0.27, 2.46, 36.36], [5.45, 0.28, 34.74], [3.81, 7.57, 33.88], [-0.57, 5.03, 33.86], [8.13, 1.82, 32.26], [-0.76, 7.67, 32.44], [2.02, 6.52, 31.76]], "largest_force_eV_per_A": 0.027}, "notes_on_the_results": {"warnings": ["The comparison with measurements had no search of the whole zone, and took every spin–orbit shift from r²SCAN, so it doesn't test how the edges of PbBr₂ are found here."]}, "run_times": ["structure search with the learned potential PET-MAD and D3 (156 atoms): 276 s on 16 vCPUs (AMD EPYC).", "r²SCAN+rVV10 potentials and edges of a bulk crystal in our DFT code, 2 runs (6 to 12 atoms): 5 to 7 s each on 16 vCPUs (AMD EPYC).", "HSE06 band edges of a bulk crystal in our DFT code, 2 runs (6 to 12 atoms): 10 to 11 s each on 16 vCPUs (AMD EPYC).", "r²SCAN+rVV10 relaxation of a slab in our DFT code, 3 runs (48 to 156 atoms): 25 to 277 s each on 16 vCPUs (AMD EPYC, Intel Xeon).", "r²SCAN+rVV10 single point of a slab in our DFT code (156 atoms): 144 s on 60 vCPUs (Intel Xeon).", "r²SCAN+rVV10 single point of a slab in our DFT code, 2 runs (48 to 108 atoms): 66 to 348 s each on 16 vCPUs (Intel Xeon).", "HSE06 band edges of WS₂, at listed points and over the zone, in our DFT code (6 atoms): 9 s on 16 vCPUs (AMD EPYC).", "HSE06 band edges of PbBr₂, at listed points and over the zone, in our DFT code (12 atoms): 16 s on 16 vCPUs (AMD EPYC).", "HSE06 band edges of PbBr₂ over the zone, without and with spin–orbit coupling, each started from r²SCAN, in our DFT code (12 atoms): 86 s on 16 vCPUs (Intel Xeon)."]}